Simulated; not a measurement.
{"formula": "Ra2AcSbO6", "space_group": "R-3", "property": "Bader charges", "method": {"name": "r²SCAN, with Bader's analysis of the density", "program": "our DFT code", "known_error": "In our tests on over 100 crystals, our DFT code's and VASP's mean charges of an element differed by 0.01 e in the median, and by about 0.3 e at most, in perchlorates, where our DFT code's match a calculation with all the electrons."}, "notes": ["A Bader charge is not an oxidation state: in a salt it's usually smaller, and in an alloy it also counts how the atoms share the space.", "Our own script averages the atoms' charges, and gives any maximum of the density on a bond between two like atoms of a non-metal or metalloid to those atoms.", "The values leave out spin–orbit coupling.", "The remaining notes are on the crystal's structure and ground state.", "Nearly all the compounds of Ra from which the hull is built are copies of like elements' compounds, so a missing competing phase is likelier than usual.", "The gap in r²SCAN is typically 20 to 30% too narrow, by our tests.", "With spin–orbit coupling a gap in r²SCAN is usually too narrow, so it needn't be nearer the real one than the gap without."], "values": {"mean_charges_e": {"Ra": 1.62, "Ac": 2.23, "Sb": 3.01, "O": -1.41}, "mean_basin_volumes_Å3": {"Ra": 27.3, "Ac": 20.2, "Sb": 9.0, "O": 14.9}}, "structure": {"cell": {"a": 6.276, "c": 15.237}, "sites": [["Ra", "6c", 0, 0, 0.2512], ["Ac", "3a", 0, 0, 0], ["Sb", "3b", 0, 0, 0.5], ["O", "18f", 0.0347, 0.4816, 0.2425]], "relaxed_in": "r²SCAN", "starting_structure": "a guess, made by putting other elements into another crystal's structure, with its cell estimated from like compounds, by learned potentials and a fit to DFT's volumes"}, "ground_state": {"method": "r²SCAN", "program": "our DFT code", "energy_above_hull_meV_per_atom": 0, "magnetic_order": "none"}, "run_times": {"this_property": ["Our DFT code, r²SCAN single point with Bader charges (10 atoms, 6×6×6 k-mesh): 32 s on 4 vCPUs (Intel Xeon)."]}}